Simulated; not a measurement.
{"formula": "Sc5Ge2As", "space_group": "I4/mcm", "property": "orbital make-up of the electronic states", "method": {"name": "r²SCAN, with Löwdin's projections of the states", "program": "our DFT code", "known_error": "In our tests on 61 crystals, our DFT code and VASP agreed within 0.05 eV on a centre and 1 point on a share nine times in ten, but another choice of orbitals often changes a share by 10 to 60% of itself, and typically moves a centre by 0.1 eV, or by 0.3 for an early metal's d and 0.7 for a metal's p."}, "notes": ["Our DFT code projects the states on free atoms' orbitals, made orthogonal by Löwdin's method, and our own script averages over energy, so counts and shares are approximate.", "A shell's centre is the mean energy of the middle 80% of its filled states, over all its element's atoms, and its marks are the means around their 10% and 90% points. Its count includes its share of the bonds, so a formally empty shell has one too.", "Energies are from the Fermi level, and states are counted down to −17 eV. A shell may have gaps between its marks, so its centre is a mean and needn't be a level. Weight in a distant band can pull a mark far out, and the centre too.", "Densities of states are of both spins, and are converged to about 5%, except beside narrow peaks and in dips. Those at the Fermi level are averaged over about 0.1 eV, so beside a steep edge they take in its tail.", "The rest of the states lies in shells that aren't named, such as most elements' outer s, or in no orbital, as between the atoms. Most metals' empty p shells aren't projected on, so their neighbours' counts and shares take in part of that weight.", "The d shell of Sc is wide enough to take in part of the neighbours' states, so its weight in the filled states and at the Fermi level can be too high.", "The remaining notes are on the crystal's structure and ground state.", "r²SCAN can give a metal moments that are too large, or that the real one lacks, and can choose the wrong order."], "structure": {"cell": {"a": 7.154, "c": 12.525}, "sites": [["Sc", "4c", 0, 0, 0], ["Sc", "16l", 0.1614, 0.6614, 0.1474], ["Ge", "8h", 0.3594, 0.8594, 0], ["As", "4a", 0, 0, 0.25]], "relaxed_in": "r²SCAN", "starting_structure": "a guess, made by putting other elements into a known structure and scaling its cell"}, "values": {"filled_shells": {"Sc 3d": {"electrons_per_atom": 1.9, "centre_eV": -1.67, "lower_mark_eV": -5.5, "upper_mark_eV": -0.2}, "Ge 4s": {"electrons_per_atom": 1.4, "centre_eV": -8.86, "lower_mark_eV": -10.0, "upper_mark_eV": -6.3}, "Ge 4p": {"electrons_per_atom": 3.3, "centre_eV": -2.68, "lower_mark_eV": -4.8, "upper_mark_eV": -1.2}, "As 4s": {"electrons_per_atom": 1.6, "centre_eV": -11.51, "lower_mark_eV": -11.7, "upper_mark_eV": -10.2}, "As 4p": {"electrons_per_atom": 4.1, "centre_eV": -3.56, "lower_mark_eV": -4.7, "upper_mark_eV": -2.1}}, "states_at_the_fermi_level_per_eV_per_atom": 0.74, "mean_states_per_eV_per_atom_in_ranges_from_the_fermi_level": {"−1.5 to 0 eV": 0.5, "−0.3 to 0 eV": 0.78, "0 to 0.3 eV": 0.68, "0 to 1.5 eV": 0.74}, "shares_at_the_fermi_level_percent": {"Sc 3d": 85, "Ge 4p": 6, "As 4p": 1, "the rest": 8}, "states_at_the_fermi_level_per_eV_per_atom_of_its_element": {"Sc 3d": 1.0, "Ge 4s": 0.007, "Ge 4p": 0.17, "As 4s": 0.006, "As 4p": 0.044}}, "ground_state": {"method": "r²SCAN", "program": "our DFT code", "energy_above_hull_meV_per_atom": 102, "magnetic_order": "ferromagnetic"}, "notes_on_the_results": {"notes": ["Within 1.5 eV of the Fermi level the density of states, per eV and atom and averaged over about 0.1 eV, is highest (1.09) at +0.70 eV. It stays above half of that from −0.78 to +1.08 eV. Within 1.5 eV of the Fermi level it is lowest (0.038) at −1.40 eV."]}, "run_times": {"this_property": ["Our DFT code, r²SCAN single point with density of states (16 atoms, 6×6×6 k-mesh, 11×11×11 k-mesh for the density of states, spin-polarised): 66 s on 16 vCPUs (AMD EPYC)."]}}